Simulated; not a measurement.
{"formula": "GeSbS", "space_group": "Pnna", "property": "band gap", "method": {"name": "HSE06, without phonons or spin–orbit coupling, but for the values that name the coupling", "program": "dft", "known_error": "In our tests on 150 semiconductors to which it gave 1 to 4 eV, HSE06 missed the measured gap by 0.3 eV on average, and was up to about 1 eV too narrow in ionic ones."}, "notes": ["HSE06's band edges were sought on its k-mesh, at points where the ground state's bands lie at or near their edges, and where its own levels pointed to a narrower gap. So a place that symmetry doesn't fix is usually taken from those bands, and is only rough.", "The change that spin–orbit coupling makes to the gap is from HSE06 made self-consistent with it.", "Coordinates of k are in the reciprocal axes of the conventional cell."], "structure": {"cell": {"a": 5.291, "b": 10.404, "c": 12.58}, "sites": [["Ge", "4c", 0.25, 0, 0.2489], ["Ge", "4d", 0.6685, 0.25, 0.25], ["Sb", "8e", 0.0779, 0.6053, 0.8856], ["S", "8e", 0.077, 0.6405, 0.3646]], "relaxed_in": "r²SCAN+rVV10", "starting_structure": "a guess, made by putting other elements into a known structure and scaling its cell"}, "values": {"band_gap_eV": 2.04, "gap_type": "indirect", "valence_top_at": "near k = (0.31, 0, 0)", "conduction_bottom_at": "near k = (0.23, 0.39, 0.5)", "least_direct_gap_eV": 2.11, "least_direct_gap_at": "near k = (0.2, 0, 0)", "band_gap_with_spin_orbit_eV": 2.01, "least_direct_gap_with_spin_orbit_eV": 2.05}, "ground_state": {"method": "r²SCAN+rVV10", "program": "dft", "energy_above_hull_meV_per_atom": 15, "band_gap_eV": 1.66, "band_gap_with_spin_orbit_eV": 1.63, "magnetic_order": "none"}, "run_times": {"this_property": ["HSE06 single point with band energies (24 atoms, 20 k-points, bands at 12 k-points): 65 s on 32 vCPUs (AMD EPYC).", "HSE06 single point with band energies (24 atoms, 6 k-points, bands at 3 k-points): 38 s on 16 vCPUs (AMD EPYC).", "HSE06+SOC single point with band energies (24 atoms, 6 k-points, bands at 3 k-points): 2.6 min on 32 vCPUs (AMD EPYC).", "Together these used 2.1 vCPU-hours."]}}